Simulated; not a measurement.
{"formula": "K3LaBi2O6", "space_group": "P-3m1", "property": "Bader charges", "method": {"name": "r²SCAN, with Bader's analysis of the density", "program": "our DFT code", "known_error": "In our tests on over 100 crystals, our DFT code's and VASP's mean charges of an element differed by 0.01 e in the median, and by about 0.3 e at most, in perchlorates, where our DFT code's match a calculation with all the electrons."}, "notes": ["A Bader charge is not an oxidation state: in a salt it's usually smaller, and in an alloy it also counts how the atoms share the space.", "Our own script averages the atoms' charges, and gives any maximum of the density on a bond between two like atoms of a non-metal or metalloid to those atoms.", "The values leave out spin–orbit coupling."], "structure": {"cell": {"a": 6.328, "c": 7.131}, "sites": [["K", "1a", 0, 0, 0], ["K", "2d", "1/3", "2/3", 0.3774], ["La", "1b", 0, 0, 0.5], ["Bi", "2d", "1/3", "2/3", 0.851], ["O", "6i", 0.1737, 0.8263, 0.703]], "relaxed_in": "r²SCAN", "starting_structure": "a guess, made by putting other elements into another crystal's structure, and relaxing or resizing it with learned potentials"}, "values": {"mean_charges_e": {"K": 0.84, "La": 2.17, "Bi": 1.57, "O": -1.3}, "mean_basin_volumes_Å3": {"K": 20.3, "La": 18.5, "Bi": 29.2, "O": 18.3}}, "ground_state": {"method": "r²SCAN", "program": "our DFT code", "energy_above_hull_meV_per_atom": 0, "magnetic_order": "none"}, "notes_on_the_results": {"notes": ["The remaining notes are on the crystal's structure and ground state.", "Without spin–orbit coupling, a wide gap in r²SCAN of an oxide of Bi is typically within about 10% of the measured edge of absorption."]}, "run_times": {"this_property": ["Our DFT code, r²SCAN single point with Bader charges (12 atoms, 180 k-points): 20 s on 4 vCPUs (Intel Xeon)."]}}